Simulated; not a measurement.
{"formula": "Ag2V2O7", "space_group": "C2/c", "property": "band gap", "method": {"name": "HSE06, without phonons or spin–orbit coupling", "program": "dft", "known_error": "We have no test on such magnets, and in our tests on 44 magnetic insulators of 3d metals HSE06 missed the measured gap by 0.7 eV on average."}, "notes": ["HSE06's band edges were sought on its k-mesh, at points where the ground state's bands lie at or near their edges, and where its own levels pointed to a narrower gap. So a place that symmetry doesn't fix is usually taken from those bands, and is only rough.", "Coordinates of k are in the reciprocal axes of the conventional cell.", "The remaining notes are on the crystal's structure and ground state.", "r²SCAN can choose the wrong magnetic order, or give one to a crystal that really has none."], "values": {"band_gap_eV": 1.94, "gap_type": "indirect", "valence_top_at": "zone-boundary point k = (1, 0, −0.5)", "conduction_bottom_at": "near k = (0.26, 0, −0.37)", "least_direct_gap_eV": 2.06, "least_direct_gap_at": "near k = (0.59, 0, −0.63)", "sizes_of_the_largest_moments_within_atomic_spheres_μB": {"Ag": 0.5}}, "structure": {"cell": {"a": 8.242, "b": 8.695, "c": 10.373, "beta": 113.68}, "sites": [["Ag", "8f", 0.2042, 0.0612, 0.4887], ["V", "8f", 0.214, 0.2753, 0.7827], ["O", "4e", 0, 0.65, 0.25], ["O", "8f", 0.1344, 0.1038, 0.1061], ["O", "8f", 0.2345, 0.1014, 0.8523], ["O", "8f", 0.2409, 0.2558, 0.6241]], "relaxed_in": "r²SCAN", "starting_structure": "a guess, made by putting other elements into another crystal's structure, and relaxing or resizing it with learned potentials"}, "ground_state": {"method": "r²SCAN", "program": "dft", "energy_above_hull_meV_per_atom": 53, "band_gap_eV": 0.54, "magnetic_order": "antiferromagnetic"}, "run_times": {"this_property": ["HSE06 single point with band energies (22 atoms, 30 k-points, bands at 8 k-points, spin-polarised): 58 s on 16 vCPUs (AMD EPYC)."]}}